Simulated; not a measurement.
{"formula": "FrK2Ag3P2", "space_group": "R-3m", "property": "orbital make-up of the electronic states", "method": {"name": "r²SCAN+rVV10, with Löwdin's projections of the states", "program": "our DFT code", "known_error": "In our tests on 61 crystals, our DFT code and VASP agreed within 0.05 eV on a centre and 1 point on a share nine times in ten, but another choice of orbitals often changes a share by 10 to 60% of itself, and typically moves a centre by 0.1 eV, or by 0.3 for an early metal's d and 0.7 for a metal's p."}, "notes": ["Our DFT code projects the states on free atoms' orbitals, made orthogonal by Löwdin's method, and our own script averages over energy, so counts and shares are approximate.", "A shell's centre is the mean energy of the middle 80% of its filled states, over all its element's atoms, and its marks are the means around their 10% and 90% points. Its count includes its share of the bonds, so a formally empty shell has one too.", "Energies are from the valence-band top, and states are counted down to −12 eV, or −17 for K 3p and P 3p. A shell may have gaps between its marks, so its centre is a mean and needn't be a level. Weight in a distant band can pull a mark far out, and the centre too.", "The shares of the highest filled and the lowest empty state are means over any states that are degenerate with them. Those within 0.3 eV can differ, since a flatter band nearby can outweigh that state.", "The values leave out spin–orbit coupling.", "The remaining notes are on the crystal's structure and ground state.", "Nearly all the compounds of Fr from which the hull is built are copies of like elements' compounds, so a missing competing phase is likelier than usual.", "The gap in r²SCAN+rVV10 is typically 20 to 30% too narrow, by our tests."], "caution": "Some of these results are doubtful; see the notes after them.", "values": {"filled_shells": {"K 3p": {"electrons_per_atom": 6.0, "centre_eV": -14.53, "lower_mark_eV": -14.6, "upper_mark_eV": -14.5}, "Ag 4d": {"electrons_per_atom": 9.8, "centre_eV": -4.2, "lower_mark_eV": -5.1, "upper_mark_eV": -3.2}, "P 3p": {"electrons_per_atom": 4.4, "centre_eV": -1.56, "lower_mark_eV": -4.8, "upper_mark_eV": -0.4}}, "shares_within_0.3_eV_of_the_valence_band_top_percent": {"P 3p": 61, "Ag 4d": 20, "the rest": 19}, "shares_within_0.3_eV_of_the_conduction_band_bottom_percent": {"P 3p": 9, "Ag 4d": 1, "the rest": 90}, "shares_of_the_highest_filled_state_percent": {"P 3p": 53, "Ag 4d": 26, "the rest": 21}, "shares_of_the_lowest_empty_state_percent": {"P 3p": 11, "the rest": 89}}, "structure": {"cell": {"a": 5.983, "c": 21.162}, "sites": [["Fr", "3a", 0, 0, 0], ["K", "6c", 0, 0, 0.4076], ["Ag", "9d", 0.5, 0, 0.5], ["P", "6c", 0, 0, 0.2489]], "relaxed_in": "r²SCAN+rVV10", "starting_structure": "a guess, made by putting other elements into another crystal's structure, with its cell estimated from like compounds, by learned potentials and a fit to DFT's volumes"}, "ground_state": {"method": "r²SCAN+rVV10", "program": "our DFT code", "energy_above_hull_meV_per_atom": 0, "magnetic_order": "none"}, "notes_on_the_results": {"notes": ["The highest energy at which K 3p holds most of the states is −14.46 eV, and the next band begins 3.95 eV above that.", "The rest of the states lies in shells that aren't named, such as most elements' outer s, or in no orbital, as between the atoms. At the conduction-band bottom it is so large that the named shells are a poor description. Most metals' empty p shells aren't projected on, so their neighbours' counts and shares take in part of that weight."]}, "run_times": {"this_property": ["Our DFT code, r²SCAN+rVV10 single point with density of states (8 atoms, 5×5×5 k-mesh, 11×11×11 k-mesh for the density of states): 31 s on 16 vCPUs (Intel Xeon)."]}}